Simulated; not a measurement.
{"series": "Guests at the Σ9 (114)[1-10] symmetric tilt boundary of W (bcc)", "what_changes": "the guest", "about": "These values are gathered from the members' own records, and the series may have further members that aren't given here. A pair of members is compared in the methods that have both. The methods disagree on it if two put it in opposite orders, each by more than any stated margin, and it's otherwise too close to tell if one is within that margin. Signs are counted likewise. A percentage is null where the mean size is within the margin. Agreement between methods doesn't show that they're right.", "quantities": [{"quantity": "segregation energy, in eV: the guest's lowest form at the boundary less its lowest in the bulk, so negative where it's bound", "methods_and_checks": [{"for": ["H", "B", "C", "N", "O", "F", "Mg", "Al", "Si", "P", "S", "Cl", "Ti", "Ni", "Cu", "Zn", "Mo", "Ru", "Ta", "Re"], "about": "r²SCAN relaxations, from a learned potential's search, with the other methods as single points on those structures, scaled to their own lattices. They're at 0 K, with one guest in a small periodic cell. In our tests on 14 cases in metals, twice the area moved the lowest segregation energy by 0.04 eV on average (6% of the mean size, and at most 0.20 eV), and the change in the work of separation by 0.05 eV on average (5% of the mean size, and at most 0.39 eV). Harder searches on other potentials found a form over 0.05 eV lower, in the bulk or at the boundary, in none of 40 random cases, and on the faces in 1 of 40. This sort missed its lab check, of segregation energies in metals. Differences between guests' enthalpies in one metal were off by 0.43 eV, or 139% of their measured size. The median of three of our higher-energy boundaries stood for a polycrystal. Ours is the lowest site's energy at 0 K, while a measurement is made hot, and averages over many sites."}, {"for": ["Co"], "about": "r²SCAN relaxations, from a learned potential's search, with the other methods as single points on those structures, scaled to their own lattices. They're at 0 K, with one guest in a small periodic cell. In our tests on 14 cases in metals, twice the area moved the lowest segregation energy by 0.04 eV on average (6% of the mean size, and at most 0.20 eV), and the change in the work of separation by 0.05 eV on average (5% of the mean size, and at most 0.39 eV). Harder searches on other potentials found a form over 0.05 eV lower, in the bulk or at the boundary, in none of 40 random cases, and on the faces in 1 of 40. This sort missed its lab check, of segregation energies in metals. Differences between guests' enthalpies in one metal were off by 0.43 eV, or 139% of their measured size. The median of three of our higher-energy boundaries stood for a polycrystal. Ours is the lowest site's energy at 0 K, while a measurement is made hot, and averages over many sites."}], "members": [{"member": "H", "r²SCAN": -1.07, "PBEsol": -1.12, "RPBE": -1.02}, {"member": "B", "r²SCAN": -4.23, "PBEsol": -4.15, "RPBE": -3.87}, {"member": "C", "r²SCAN": -3.21, "PBEsol": -3.19, "RPBE": -2.9}, {"member": "N", "r²SCAN": -2.61, "PBEsol": -2.53, "RPBE": -2.42}, {"member": "O", "r²SCAN": -3.14, "PBEsol": -2.97, "RPBE": -2.84}, {"member": "F", "r²SCAN": -3.48, "PBEsol": -3.27, "RPBE": -3.13}, {"member": "Mg", "r²SCAN": -1.36, "PBEsol": -1.28, "RPBE": -1.29}, {"member": "Al", "r²SCAN": -0.74, "PBEsol": -0.63, "RPBE": -0.61}, {"member": "Si", "r²SCAN": -1.72, "PBEsol": -1.56, "RPBE": -1.53}, {"member": "P", "r²SCAN": -3.01, "PBEsol": -2.65, "RPBE": -2.75}, {"member": "S", "r²SCAN": -3.71, "PBEsol": -3.29, "RPBE": -3.22}, {"member": "Cl", "r²SCAN": -3.21, "PBEsol": -2.85, "RPBE": -2.73}, {"member": "Ti", "r²SCAN": -0.48, "PBEsol": -0.37, "RPBE": -0.44}, {"member": "Co", "r²SCAN": -1.3, "PBEsol": -1.68, "RPBE": -1.4}, {"member": "Ni", "r²SCAN": -1.69, "PBEsol": -1.62, "RPBE": -1.44}, {"member": "Cu", "r²SCAN": -1.26, "PBEsol": -1.17, "RPBE": -1.02}, {"member": "Zn", "r²SCAN": -0.97, "PBEsol": -0.86, "RPBE": -0.76}, {"member": "Mo", "r²SCAN": -0.2, "PBEsol": -0.16, "RPBE": -0.18}, {"member": "Ru", "r²SCAN": -1.51, "PBEsol": -1.42, "RPBE": -1.37}, {"member": "Ta", "r²SCAN": -0.67, "PBEsol": -0.62, "RPBE": -0.62}, {"member": "Re", "r²SCAN": -0.77, "PBEsol": -0.73, "RPBE": -0.73}], "agreement": {"margin": 0.05, "PBEsol against r²SCAN": {"on_each_member's_sign": {"agree": 21, "disagree": 0}, "on_each_pair's_order": {"agree": 198, "disagree": 5, "too_close_to_tell": 7}, "mean_difference": 0.106, "mean_absolute_difference_as_percent_of_the_mean_size": 7.6, "mean_absolute_difference_in_changes_between_members_as_percent_of_their_mean_size": 11.7}, "RPBE against r²SCAN": {"on_each_member's_sign": {"agree": 21, "disagree": 0}, "on_each_pair's_order": {"agree": 198, "disagree": 2, "too_close_to_tell": 10}, "mean_difference": 0.194, "mean_absolute_difference_as_percent_of_the_mean_size": 10.6, "mean_absolute_difference_in_changes_between_members_as_percent_of_their_mean_size": 12.8}}}, {"quantity": "change in the ideal work of separation, in eV for each guest, when the boundary is parted into two free faces, with the guest in its lowest form on or just under either face", "methods_and_checks": [{"for": ["H", "B", "C", "N", "O", "F", "Mg", "Al", "Si", "P", "S", "Cl", "Ti", "Ni", "Cu", "Zn", "Mo", "Ru", "Ta", "Re"], "about": "r²SCAN relaxations, from a learned potential's search, with the other methods as single points on those structures, scaled to their own lattices. They're at 0 K, with one guest in a small periodic cell. In our tests on 14 cases in metals, twice the area moved the lowest segregation energy by 0.04 eV on average (6% of the mean size, and at most 0.20 eV), and the change in the work of separation by 0.05 eV on average (5% of the mean size, and at most 0.39 eV). Harder searches on other potentials found a form over 0.05 eV lower, in the bulk or at the boundary, in none of 40 random cases, and on the faces in 1 of 40. This sort passed its lab check, of the sign of a guest's effect on cohesion in metals. Most of those measurements are loose, and the size of the change is unchecked."}, {"for": ["Co"], "about": "r²SCAN relaxations, from a learned potential's search, with the other methods as single points on those structures, scaled to their own lattices. They're at 0 K, with one guest in a small periodic cell. In our tests on 14 cases in metals, twice the area moved the lowest segregation energy by 0.04 eV on average (6% of the mean size, and at most 0.20 eV), and the change in the work of separation by 0.05 eV on average (5% of the mean size, and at most 0.39 eV). Harder searches on other potentials found a form over 0.05 eV lower, in the bulk or at the boundary, in none of 40 random cases, and on the faces in 1 of 40. This sort passed its lab check, of the sign of a guest's effect on cohesion in metals. Most of those measurements are loose, and the size of the change is unchecked."}], "members": [{"member": "H", "r²SCAN": -0.91, "PBEsol": -0.71, "RPBE": -0.87}, {"member": "B", "r²SCAN": 0.38, "PBEsol": 0.46, "RPBE": 0.41}, {"member": "C", "r²SCAN": 0.02, "PBEsol": 0.14, "RPBE": -0.01}, {"member": "N", "r²SCAN": -1.38, "PBEsol": -1.24, "RPBE": -1.37}, {"member": "O", "r²SCAN": -2.04, "PBEsol": -1.98, "RPBE": -2.31}, {"member": "F", "r²SCAN": -3.82, "PBEsol": -3.74, "RPBE": -4.03}, {"member": "Mg", "r²SCAN": -1.38, "PBEsol": -1.41, "RPBE": -1.2}, {"member": "Al", "r²SCAN": -1.33, "PBEsol": -1.33, "RPBE": -1.24}, {"member": "Si", "r²SCAN": -1.15, "PBEsol": -1.01, "RPBE": -1.06}, {"member": "P", "r²SCAN": -1.48, "PBEsol": -1.23, "RPBE": -1.38}, {"member": "S", "r²SCAN": -2.61, "PBEsol": -2.3, "RPBE": -2.52}, {"member": "Cl", "r²SCAN": -4.7, "PBEsol": -4.17, "RPBE": -4.69}, {"member": "Ti", "r²SCAN": -0.16, "PBEsol": -0.2, "RPBE": -0.09}, {"member": "Co", "r²SCAN": -0.36, "PBEsol": 0.0, "RPBE": -0.24}, {"member": "Ni", "r²SCAN": -0.48, "PBEsol": -0.45, "RPBE": -0.58}, {"member": "Cu", "r²SCAN": -1.06, "PBEsol": -1.03, "RPBE": -1.17}, {"member": "Zn", "r²SCAN": -1.6, "PBEsol": -1.57, "RPBE": -1.67}, {"member": "Mo", "r²SCAN": -0.33, "PBEsol": -0.3, "RPBE": -0.3}, {"member": "Ru", "r²SCAN": -0.22, "PBEsol": -0.17, "RPBE": -0.28}, {"member": "Ta", "r²SCAN": 0.42, "PBEsol": 0.37, "RPBE": 0.4}, {"member": "Re", "r²SCAN": 0.34, "PBEsol": 0.33, "RPBE": 0.29}], "agreement": {"margin": 0.05, "PBEsol against r²SCAN": {"on_each_member's_sign": {"agree": 19, "disagree": 0, "too_close_to_tell": 2}, "on_each_pair's_order": {"agree": 196, "disagree": 4, "too_close_to_tell": 10}, "mean_difference": 0.11, "mean_absolute_difference_as_percent_of_the_mean_size": 9.8, "mean_absolute_difference_in_changes_between_members_as_percent_of_their_mean_size": 10.9}, "RPBE against r²SCAN": {"on_each_member's_sign": {"agree": 20, "disagree": 0, "too_close_to_tell": 1}, "on_each_pair's_order": {"agree": 199, "disagree": 1, "too_close_to_tell": 10}, "mean_difference": -0.00286, "mean_absolute_difference_as_percent_of_the_mean_size": 6.8, "mean_absolute_difference_in_changes_between_members_as_percent_of_their_mean_size": 8.6}}}]}